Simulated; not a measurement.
{"material": "Ia-3 Sc₂O₃(110) on P-4m2 Si₃Ge(112) [diamond structure (110)]", "family": "junctions of semiconductors and insulators", "design": {"substrate": "Si3Ge", "film": "Sc2O3", "fit": 1}, "method": "One abrupt interface between two stoichiometric slabs in vacuum, at 0 K, with the film strained to the substrate. Indices are on the axes of each space group's standard setting. Each crystal was relaxed beforehand in r²SCAN+rVV10 in VASP. The learned potential PET-MAD ranked its faces and endings, and with D3 chose the arrangement, and but for magnetic metals and some other magnets set the film's thinning and inner displacements and each slab's far face, which DFT holds as they are. r²SCAN+rVV10 in our DFT code (PAW, 480 eV, dipole correction) relaxed up to 6 Å on each side of the interface, and the same atoms of each slab alone, for up to three pairs of endings. The values are those of the pair with the highest work of separation less the cost of its two cuts, which is the potential's less what the bare slabs gain in DFT. Band edges are those of the unstrained bulk crystals in HSE06, plus any spin–orbit shift from r²SCAN in VASP, lined up by the atoms' potentials in each slab's middle, and followed to the interface along any field there.", "check_against_measurements": {"summary": "The valence offsets were compared with published measurements on 103 pairs, whatever face was measured, and the conduction offsets on 40, many of them derived from measured gaps. They were 0.91 and 0.93 eV off (root mean square). Half of the valence offsets were within 0.38 eV, but 19 missed by over 1 eV, and the worst by 3.9 eV. Sorted afterwards, those with a face that is said to be made neutral by a partly filled plane, or with a warning of a field, did no better than predicting no change, and those with a gap of over 6 eV were about 1.2 eV off. The work and the dipole are unchecked. About a fifth of the library was added after this comparison: most of its magnets, ordered alloys and semimetals, every crystal of over 24 atoms, and those with Pr, Nd or a noble gas.", "properties": {"valence offset": {"bar": "missed, with a mean error in a change of 0.92 eV, against a bar of 0.35 and 1.76 for predicting no change", "least_change_taken_as_resolved": "0.95 eV"}, "conduction offset": {"bar": "missed, with a mean error in a change of 0.70 eV, against a bar of 0.35 and 1.42 for predicting no change", "least_change_taken_as_resolved": "0.95 eV"}}}, "warnings": ["Si₃Ge is a small ordered cell, which stands for a crystal whose mixed atoms are usually disordered. Its gap and band edges may differ from a random one's by a few tenths of an eV.", "Only those faces of Sc₂O₃ that have small cells were tried, so it may have one of lower energy.", "Nothing tests how far the two crystals would react in time, or whether this interface could be grown. Other faces, endings or oxygen contents can give very different values."], "caution": "Some of these results are doubtful; see the notes after them.", "substrate": {"formula": "Si3Ge", "space_group": "P-4m2", "lattice_lengths_A": [3.868, 3.868, 5.496], "face": "(112)", "cells_in_the_ending": 1, "outer_planes_before_relaxing": "Si₃Ge, Si₃Ge at 2.0 Å", "on_the_relaxed_bare_face": "each element's outermost atom lies at a depth of 0.0 Å for Ge and 0.3 Å for Si", "hse06_gap_eV": 0.82, "r2scan_rvv10_gap_without_spin_orbit_coupling_eV": 0.47, "spin_orbit_coupling_included": true, "bare_ionisation_energy_eV": 5.24, "bare_electron_affinity_eV": 4.41}, "film": {"formula": "Sc2O3", "space_group": "Ia-3", "lattice_lengths_A": [9.841, 9.841, 9.841], "face": "(110)", "cells_in_the_ending": 1, "outer_planes_before_relaxing": "ScO₃, Sc₃O₂ at 0.4 Å, O at 0.6 Å, Sc₃O₃ at 2.0 Å", "on_the_relaxed_bare_face": "each element's outermost atom lies at a depth of 0.0 Å for O and 0.2 Å for Sc", "note": "The lattice lengths are the unstrained crystal's, and the bare levels the strained film's.", "hse06_gap_eV": 5.69, "r2scan_rvv10_gap_without_spin_orbit_coupling_eV": 4.42, "spin_orbit_coupling_included": false, "bare_ionisation_energy_eV": 6.67, "bare_electron_affinity_eV": 0.99}, "fit": "2 cells of Sc₂O₃(110) on 3 of Si₃Ge(112), with [001] along [20-1], in 127.3 Å² and 396 atoms; the film is strained by −3.5% and −3.7% in the plane and +3.4% along its normal", "values": {"valence_offset_eV": -3.61, "conduction_offset_eV": 1.25, "work_of_separation_J_per_m2": 1.17, "shortest_distance_across_A": 1.69, "interface_dipole_eV": -2.18, "alignment": "straddling (type I), with the lower conduction edge in Si₃Ge and the higher valence edge in Si₃Ge"}, "standard_errors": {}, "definitions": {"valence_offset_eV": "The film's valence edge less the substrate's.", "conduction_offset_eV": "The film's conduction edge less the substrate's.", "work_of_separation_J_per_m2": "The energy to part the interface into two relaxed slabs, with the film still strained.", "shortest_distance_across_A": "The shortest distance between an atom of the substrate and one of the film.", "interface_dipole_eV": "How far joining raises the film's levels against the substrate's, from where a common vacuum level puts them."}, "search": ["the learned potential PET-MAD, with D3's dispersion, relaxed 32 placings of 2 pairs of endings, and has a work of separation of 1.26 J/m² for this one", "Si₃Ge ends, before relaxing and in one cell of its face, in Si₃Ge, Si₃Ge at 2.0 Å", "Sc₂O₃ ends, before relaxing and in one cell of its face, in ScO₃, Sc₃O₂ at 0.4 Å, O at 0.6 Å, Sc₃O₃ at 2.0 Å", "Si₃Ge's indices are on its ordered cell's axes, and its (112) is the (110) face of its parent diamond structure", "the far face of Si₃Ge, away from the interface, is capped with hydrogen, which the count of atoms includes"], "other_endings": ["in the same DFT with Sc₂O₃ ending in Sc₃O₃, ScO₃ at 0.4 Å, ScO₃ at 1.8 Å, Sc₃O₂ at 2.1 Å, which ranks 0.17 J/m² behind: valence offset −3.12 eV, conduction offset +1.74 eV, dipole −1.90 eV and work of separation 0.99 J/m², with a bare ionisation energy of 6.46 eV for Sc₂O₃ and O–Si nearest across (its joined cell's furthest atom, of O, moved 0.97 Å; less sure, for states deep in a bare slab's gap)"], "bonding": "shortest distance across 1.69 Å (O–Si, the film's atom first); contacts within 1.17 times their covalent radii and 0.7 Å of both atoms' shortest: O–Si 3.1 per nm² at 1.69–1.74 Å, Sc–Ge 1.6 per nm² at 2.68–3.12 Å, Sc–Si 4.7 per nm² at 2.75–3.00 Å", "structure": {"cell_A": [[5.47, 7.754, 0.0], [-10.941, 7.754, 0.0], [0.0, 0.0, 60.48]], "symbols": "Si Ge Si Si Si Ge Si Si Si Ge Si Si Si Ge Si Si Si Ge Si Si Si Ge Si Si Si Ge Si Si Si Ge Si Si Si Ge Si Si Si Ge Si Si Si Ge Si Si Si Ge Si Si H H H H Si Ge Si Si Si Ge Si Si Si Ge Si Si Si Ge Si Si Si Ge Si Si Si Ge Si Si Si Ge Si Si Si Ge Si Si Si Ge Si Si Si Ge Si Si Si Ge Si Si Si Ge Si Si H H H H Si Ge Si Si Si Ge Si Si Si Ge Si Si Si Ge Si Si Si Ge Si Si Si Ge Si Si Si Ge Si Si Si Ge Si Si Si Ge Si Si Si Ge Si Si Si Ge Si Si Si Ge Si Si H H H H Sc O O O Sc Sc O O O Sc O Sc O O Sc Sc O Sc O O Sc O O O Sc Sc O O O Sc O Sc O O Sc Sc O Sc O O Sc O O O Sc Sc O O O Sc O Sc O O Sc Sc O Sc O O Sc O O O Sc Sc O O O Sc O Sc O O Sc Sc O Sc O O Sc O O O Sc Sc O O O Sc O Sc O O Sc Sc O Sc O O Sc O O O Sc Sc O O O Sc O Sc O O Sc Sc O Sc O O Sc O O O Sc Sc O O O Sc O Sc O O Sc Sc O Sc O O Sc O O O Sc Sc O O O Sc O Sc O O Sc Sc O Sc O O Sc O O O Sc Sc O O O Sc O Sc O O Sc Sc O Sc O O Sc O O O Sc Sc O O O Sc O Sc O O Sc Sc O Sc O O Sc O O O Sc Sc O O O Sc O Sc O O Sc Sc O Sc O O Sc O O O Sc Sc O O O Sc O Sc O O Sc Sc O Sc O O", "substrate_atoms": 156, "positions_from_the_learned_potential_A": [[-4.06, 11.55, 9.02], [-2.75, 13.53, 9.04], [-2.75, 9.62, 9.05], [-9.59, 7.72, 9.06], [-1.36, 9.61, 10.94], [-5.46, 11.57, 10.95], [-5.47, 15.44, 10.97], [-6.84, 5.77, 10.98], [-9.57, 7.66, 12.87], [-2.74, 9.63, 12.89], [-2.73, 13.5, 12.9], [-4.1, 11.59, 12.92], [-6.84, 5.72, 14.81], [-5.47, 15.44, 14.83], [-5.47, 11.56, 14.83], [-1.37, 9.64, 14.85], [-4.1, 11.55, 16.75], [-2.74, 13.51, 16.77], [-2.74, 9.63, 16.77], [-9.57, 7.71, 16.79], [-1.37, 9.62, 18.69], [-5.47, 11.58, 18.71], [-5.47, 15.45, 18.71], [-6.84, 5.78, 18.73], [-9.57, 7.69, 20.63], [-2.74, 9.65, 20.64], [-2.74, 13.52, 20.64], [-4.1, 11.61, 20.66], [-6.84, 5.76, 22.56], [-5.47, 15.47, 22.58], [-5.47, 11.6, 22.58], [-1.37, 9.68, 22.6], [-4.1, 11.58, 24.5], [-2.74, 13.54, 24.52], [-2.74, 9.67, 24.52], [-9.57, 7.75, 24.54], [-1.41, 9.66, 26.5], [-5.47, 11.61, 26.52], [-5.45, 15.47, 26.46], [-6.83, 5.83, 26.45], [-9.48, 7.7, 28.34], [-2.77, 9.7, 28.52], [-2.69, 13.54, 28.35], [-4.12, 11.7, 28.53], [-6.86, 5.7, 30.27], [-5.34, 7.52, 30.31], [-5.47, 11.78, 30.51], [-1.37, 9.95, 30.52], [-4.94, 11.55, 7.81], [-7.32, 5.8, 7.8], [-1.89, 9.59, 7.83], [-10.46, 7.72, 7.84], [1.41, 3.8, 9.02], [2.72, 5.78, 9.04], [-8.22, 9.62, 9.05], [1.35, 7.72, 9.06], [-6.83, 9.61, 10.94], [0.01, 3.82, 10.95], [-0.0, 7.69, 10.97], [-6.84, 13.53, 10.98], [1.37, 7.66, 12.87], [-8.21, 9.63, 12.89], [2.74, 5.75, 12.9], [1.37, 3.84, 12.92], [-6.84, 13.48, 14.81], [0.0, 7.68, 14.83], [0.0, 3.8, 14.83], [-6.84, 9.64, 14.85], [1.37, 3.79, 16.75], [2.74, 5.75, 16.77], [-8.21, 9.63, 16.77], [1.37, 7.71, 16.79], [-6.84, 9.62, 18.69], [-0.0, 3.82, 18.71], [0.0, 7.7, 18.71], [-6.84, 13.54, 18.73], [1.37, 7.69, 20.63], [-8.21, 9.65, 20.64], [2.74, 5.77, 20.64], [1.37, 3.85, 20.66], [-6.84, 13.51, 22.56], [-0.0, 7.72, 22.58], [0.0, 3.84, 22.58], [-6.84, 9.68, 22.6], [1.37, 3.83, 24.5], [2.74, 5.79, 24.52], [-8.21, 9.67, 24.52], [1.37, 7.75, 24.54], [-6.83, 9.64, 26.47], [0.02, 3.82, 26.47], [-0.03, 7.73, 26.44], [4.07, 5.82, 26.54], [1.3, 7.74, 28.38], [-8.12, 9.67, 28.51], [2.65, 5.79, 28.48], [1.37, 3.81, 28.46], [3.85, 5.77, 30.5], [5.13, 7.68, 29.86], [-0.1, 3.5, 30.28], [-6.55, 9.63, 30.42], [0.53, 3.8, 7.81], [3.62, 5.8, 7.8], [-7.36, 9.59, 7.83], [0.48, 7.72, 7.84], [-4.06, 3.8, 9.02], [-2.75, 5.78, 9.04], [2.72, 9.62, 9.05], [-4.12, 7.72, 9.06], [-1.36, 1.85, 10.94], [0.01, 11.57, 10.95], [-5.47, 7.69, 10.97], [-1.37, 5.77, 10.98], [-4.1, 7.66, 12.87], [2.73, 9.63, 12.89], [-2.73, 5.75, 12.9], [-4.1, 3.84, 12.92], [-1.37, 5.72, 14.81], [-5.47, 7.68, 14.83], [0.0, 11.56, 14.83], [-1.37, 1.89, 14.85], [-4.1, 3.79, 16.75], [-2.74, 5.75, 16.77], [2.74, 9.63, 16.77], [-4.1, 7.71, 16.79], [-1.37, 1.86, 18.69], [0.0, 11.58, 18.71], [-5.47, 7.7, 18.71], [-1.37, 5.78, 18.73], [-4.1, 7.69, 20.63], [2.74, 9.65, 20.64], [-2.74, 5.77, 20.64], [-4.1, 3.85, 20.66], [-1.37, 5.76, 22.56], [-5.47, 7.72, 22.58], [0.0, 11.6, 22.58], [-1.37, 1.92, 22.6], [-4.1, 3.83, 24.5], [-2.74, 5.79, 24.52], [2.74, 9.67, 24.52], [-4.1, 7.75, 24.54], [-1.35, 1.86, 26.4], [-0.03, 11.61, 26.43], [-5.44, 7.73, 26.46], [-1.34, 5.79, 26.44], [-4.06, 7.68, 28.37], [2.67, 9.67, 28.27], [-2.7, 5.75, 28.31], [-4.12, 3.87, 28.34], [-1.33, 5.65, 30.19], [-0.29, 7.78, 30.16], [-5.3, 3.93, 30.31], [-1.69, 1.79, 30.34], [-4.94, 3.8, 7.81], [-1.85, 5.8, 7.8], [-1.89, 1.84, 7.83], [-4.99, 7.72, 7.84], [-2.63, 3.35, 52.55], [-7.54, 6.0, 52.68], [-2.32, 7.2, 52.58], [-0.63, 3.42, 52.61], [-0.26, 1.39, 52.35], [-5.73, 5.35, 52.34], [-1.06, 9.52, 52.27], [3.1, 9.2, 52.31], [-4.59, 3.75, 52.52], [-8.55, 7.62, 52.14], [-4.84, 6.49, 51.03], [-0.26, 4.7, 51.08], [-2.39, 4.47, 50.91], [0.9, 8.61, 50.75], [-2.81, 6.54, 50.72], [-0.04, 10.41, 50.81], [-1.02, 12.24, 50.68], [-5.35, 8.41, 50.41], [-0.5, 0.83, 50.41], [-0.77, 6.61, 50.39], [-5.35, 5.45, 49.16], [-1.0, 9.5, 49.08], [-0.46, 3.89, 49.08], [-4.56, 3.52, 49.05], [-2.58, 3.95, 48.89], [-8.09, 7.8, 48.91], [-2.33, 1.94, 48.79], [-3.37, 5.91, 48.77], [-6.11, 7.28, 48.75], [-0.22, 1.86, 48.64], [-8.87, 6.57, 47.46], [-0.2, 10.59, 47.4], [-6.18, 4.89, 47.37], [-3.5, 8.19, 47.21], [-5.52, 8.5, 47.14], [-0.05, 4.62, 47.13], [0.66, 8.81, 47.07], [-2.64, 6.4, 46.87], [-2.13, 4.35, 46.9], [0.56, 2.67, 46.81], [-8.08, 7.4, 45.61], [-2.2, 1.96, 45.5], [0.5, 11.08, 45.47], [-5.99, 7.31, 45.46], [-5.74, 5.29, 45.34], [-0.23, 1.46, 45.34], [-3.75, 5.72, 45.22], [-2.37, 13.11, 45.2], [-1.84, 7.52, 45.18], [-2.96, 3.78, 45.07], [-2.09, 10.37, 43.87], [2.48, 8.59, 43.81], [-7.82, 8.38, 43.78], [-1.82, 4.75, 43.61], [-0.05, 10.44, 43.54], [-2.79, 6.56, 43.54], [-3.75, 8.37, 43.47], [-2.59, 12.28, 43.27], [-5.96, 4.74, 43.3], [-3.48, 2.75, 43.21], [0.12, 1.58, 42.01], [-3.73, 5.61, 41.9], [-5.94, 7.76, 41.88], [-1.83, 7.4, 41.86], [-8.04, 7.83, 41.74], [-2.61, 3.9, 41.74], [-7.79, 5.81, 41.62], [-0.61, 9.8, 41.61], [-0.63, 3.41, 41.58], [-5.7, 5.72, 41.47], [-3.4, 2.69, 40.27], [-2.94, 6.72, 40.21], [-0.71, 1.02, 40.18], [-0.76, 12.07, 40.01], [-0.05, 4.62, 39.94], [-5.52, 8.5, 39.94], [-2.07, 4.93, 39.87], [0.1, 10.28, 39.68], [-7.6, 8.23, 39.7], [-4.91, 6.55, 39.61], [-2.61, 3.53, 38.42], [-7.67, 5.83, 38.3], [-2.23, 7.2, 38.28], [-0.52, 3.43, 38.26], [-0.26, 1.41, 38.14], [-5.7, 5.34, 38.15], [-1.01, 9.6, 38.03], [3.1, 9.24, 38.01], [-4.58, 3.64, 37.99], [-8.43, 7.66, 37.87], [-4.88, 6.55, 36.68], [-0.24, 4.75, 36.65], [-2.33, 4.57, 36.64], [0.91, 8.63, 36.4], [-2.78, 6.59, 36.37], [-0.05, 10.43, 36.38], [-1.04, 12.23, 36.31], [-5.33, 8.44, 36.11], [-0.42, 0.81, 36.13], [-0.74, 6.66, 36.02], [-5.38, 5.46, 34.89], [-0.98, 9.55, 34.63], [-0.42, 3.84, 34.72], [-4.53, 3.54, 34.79], [-2.57, 3.96, 34.64], [-8.18, 7.68, 34.61], [-2.29, 1.93, 34.53], [-3.42, 5.94, 34.5], [-6.21, 7.32, 34.34], [-0.23, 1.82, 34.44], [-8.89, 6.58, 33.07], [-0.05, 10.67, 33.09], [-6.29, 4.81, 33.25], [-3.51, 8.2, 32.91], [-5.46, 8.43, 32.88], [-2.66, 12.48, 32.63], [0.88, 8.95, 32.76], [-2.7, 6.36, 32.63], [-2.18, 4.36, 32.76], [0.71, 3.23, 31.72], [-5.37, 11.11, 52.55], [0.67, 6.0, 52.68], [-5.05, 14.95, 52.58], [-3.36, 11.18, 52.61], [-2.99, 9.15, 52.35], [2.47, 5.35, 52.34], [-9.26, 9.52, 52.27], [-5.11, 9.2, 52.31], [-7.33, 11.5, 52.52], [-0.34, 7.62, 52.14], [3.37, 6.49, 51.03], [-3.0, 12.45, 51.08], [-5.13, 12.22, 50.91], [-7.31, 8.61, 50.75], [-5.54, 14.29, 50.72], [-8.25, 10.41, 50.81], [1.72, 4.49, 50.68], [2.86, 8.41, 50.41], [-3.24, 8.58, 50.41], [-8.98, 6.61, 50.39], [2.86, 5.45, 49.16], [-9.2, 9.5, 49.08], [-3.19, 11.65, 49.08], [-7.3, 11.27, 49.05], [-5.31, 11.71, 48.89], [0.11, 7.8, 48.91], [-5.06, 9.7, 48.79], [-6.1, 13.67, 48.77], [2.09, 7.28, 48.75], [-2.96, 9.61, 48.64], [-0.66, 6.57, 47.46], [-8.41, 10.59, 47.4], [2.03, 4.89, 47.37], [4.71, 8.19, 47.21], [2.68, 8.5, 47.14], [-2.79, 12.38, 47.13], [-7.54, 8.81, 47.07], [-5.37, 14.16, 46.87], [-4.86, 12.1, 46.9], [-2.17, 10.43, 46.81], [0.13, 7.4, 45.61], [-4.94, 9.71, 45.5], [-7.7, 11.08, 45.47], [2.22, 7.31, 45.46], [2.47, 5.29, 45.34], [-2.96, 9.22, 45.34], [-6.48, 13.47, 45.22], [0.36, 5.36, 45.2], [-10.05, 7.52, 45.18], [-5.7, 11.53, 45.07], [0.64, 2.61, 43.87], [-5.72, 8.59, 43.81], [0.38, 8.38, 43.78], [-4.56, 12.51, 43.61], [-8.26, 10.44, 43.54], [-5.52, 14.31, 43.54], [4.46, 8.37, 43.47], [0.15, 4.53, 43.27], [2.25, 4.74, 43.3], [-6.22, 10.51, 43.21], [-2.61, 9.34, 42.01], [-6.47, 13.36, 41.9], [2.27, 7.76, 41.88], [-10.03, 7.4, 41.86], [0.16, 7.83, 41.74], [-5.35, 11.66, 41.74], [0.41, 5.81, 41.62], [-8.81, 9.8, 41.61], [-3.37, 11.16, 41.58], [2.5, 5.72, 41.47], [-6.13, 10.45, 40.27], [-5.67, 14.47, 40.21], [-3.44, 8.77, 40.18], [1.97, 4.31, 40.01], [-2.79, 12.38, 39.94], [2.68, 8.5, 39.94], [-4.81, 12.68, 39.87], [-8.11, 10.28, 39.68], [0.61, 8.23, 39.7], [3.3, 6.55, 39.61], [-5.34, 11.28, 38.42], [0.53, 5.83, 38.3], [-4.97, 14.95, 38.28], [-3.25, 11.19, 38.26], [-3.0, 9.16, 38.14], [2.51, 5.34, 38.15], [-9.22, 9.6, 38.03], [-5.11, 9.24, 38.01], [-7.31, 11.39, 37.99], [-0.23, 7.66, 37.87], [3.4, 6.48, 36.69], [-2.97, 12.42, 36.62], [-5.08, 12.2, 36.53], [-7.34, 8.63, 36.37], [-5.53, 14.26, 36.41], [-8.23, 10.46, 36.37], [1.74, 4.47, 36.31], [2.86, 8.4, 36.13], [-3.22, 8.66, 36.09], [-8.97, 6.58, 36.04], [2.86, 5.46, 34.87], [-9.13, 9.48, 34.4], [-3.23, 11.63, 34.51], [-7.28, 11.28, 34.65], [-5.29, 11.69, 34.53], [0.16, 7.84, 34.48], [-5.07, 9.69, 34.43], [-6.03, 13.63, 34.39], [2.17, 7.31, 34.41], [-2.94, 9.57, 34.24], [-0.83, 6.67, 33.19], [-8.49, 10.8, 32.98], [1.83, 4.89, 33.27], [-0.6, 0.56, 32.96], [2.78, 8.53, 32.88], [-0.16, 4.81, 32.91], [-7.11, 9.59, 32.03], [-5.35, 14.29, 32.62], [-4.79, 12.08, 32.06], [-1.99, 10.35, 32.04]], "relaxed_positions_A": [[-4.06, 11.55, 9.02], [-2.75, 13.53, 9.04], [-2.75, 9.62, 9.05], [-9.59, 7.72, 9.06], [-1.36, 9.61, 10.94], [-5.46, 11.57, 10.95], [-5.47, 15.44, 10.97], [-6.84, 5.77, 10.98], [-9.57, 7.66, 12.87], [-2.74, 9.63, 12.89], [-2.73, 13.5, 12.9], [-4.1, 11.59, 12.92], [-6.84, 5.72, 14.81], [-5.47, 15.44, 14.83], [-5.47, 11.56, 14.83], [-1.37, 9.64, 14.85], [-4.1, 11.55, 16.75], [-2.74, 13.51, 16.77], [-2.74, 9.63, 16.77], [-9.57, 7.71, 16.79], [-1.37, 9.62, 18.69], [-5.47, 11.58, 18.71], [-5.47, 15.45, 18.71], [-6.84, 5.78, 18.73], [-9.57, 7.69, 20.63], [-2.74, 9.65, 20.64], [-2.74, 13.52, 20.64], [-4.1, 11.61, 20.66], [-6.84, 5.76, 22.56], [-5.47, 15.47, 22.58], [-5.47, 11.6, 22.58], [-1.37, 9.68, 22.6], [-4.1, 11.58, 24.5], [-2.74, 13.54, 24.52], [-2.74, 9.67, 24.52], [-9.57, 7.75, 24.54], [-1.41, 9.68, 26.49], [-5.47, 11.6, 26.52], [-5.47, 15.47, 26.48], [-6.83, 5.82, 26.44], [-9.46, 7.71, 28.38], [-2.77, 9.68, 28.51], [-2.7, 13.51, 28.36], [-4.13, 11.68, 28.54], [-6.92, 5.7, 30.29], [-5.31, 7.47, 30.36], [-5.51, 11.79, 30.53], [-1.35, 10.02, 30.5], [-4.94, 11.55, 7.81], [-7.32, 5.8, 7.8], [-1.89, 9.59, 7.83], [-10.46, 7.72, 7.84], [1.41, 3.8, 9.02], [2.72, 5.78, 9.04], [-8.22, 9.62, 9.05], [1.35, 7.72, 9.06], [-6.83, 9.61, 10.94], [0.01, 3.82, 10.95], [-0.0, 7.69, 10.97], [-6.84, 13.53, 10.98], [1.37, 7.66, 12.87], [-8.21, 9.63, 12.89], [2.74, 5.75, 12.9], [1.37, 3.84, 12.92], [-6.84, 13.48, 14.81], [0.0, 7.68, 14.83], [0.0, 3.8, 14.83], [-6.84, 9.64, 14.85], [1.37, 3.79, 16.75], [2.74, 5.75, 16.77], [-8.21, 9.63, 16.77], [1.37, 7.71, 16.79], [-6.84, 9.62, 18.69], [0.0, 3.82, 18.71], [0.0, 7.7, 18.71], [-6.84, 13.54, 18.73], [1.37, 7.69, 20.63], [-8.21, 9.65, 20.64], [2.74, 5.77, 20.64], [1.37, 3.85, 20.66], [-6.84, 13.51, 22.56], [0.0, 7.72, 22.58], [0.0, 3.84, 22.58], [-6.84, 9.68, 22.6], [1.37, 3.83, 24.5], [2.74, 5.79, 24.52], [-8.21, 9.67, 24.52], [1.37, 7.75, 24.54], [-6.83, 9.64, 26.48], [0.03, 3.83, 26.46], [-0.06, 7.73, 26.42], [4.07, 5.81, 26.53], [1.3, 7.76, 28.34], [-8.09, 9.68, 28.53], [2.65, 5.81, 28.45], [1.38, 3.81, 28.45], [3.83, 5.83, 30.51], [5.07, 7.76, 29.79], [-0.09, 3.55, 30.24], [-6.53, 9.62, 30.44], [0.53, 3.8, 7.81], [3.62, 5.8, 7.8], [-7.36, 9.59, 7.83], [0.48, 7.72, 7.84], [-4.06, 3.8, 9.02], [-2.75, 5.78, 9.04], [2.72, 9.62, 9.05], [-4.12, 7.72, 9.06], [-1.36, 1.85, 10.94], [0.01, 11.57, 10.95], [-5.47, 7.69, 10.97], [-1.37, 5.77, 10.98], [-4.1, 7.66, 12.87], [2.73, 9.63, 12.89], [-2.73, 5.75, 12.9], [-4.1, 3.84, 12.92], [-1.37, 5.72, 14.81], [-5.47, 7.68, 14.83], [0.0, 11.56, 14.83], [-1.37, 1.89, 14.85], [-4.1, 3.79, 16.75], [-2.74, 5.75, 16.77], [2.74, 9.63, 16.77], [-4.1, 7.71, 16.79], [-1.37, 1.86, 18.69], [0.0, 11.58, 18.71], [-5.47, 7.7, 18.71], [-1.37, 5.78, 18.73], [-4.1, 7.69, 20.63], [2.74, 9.65, 20.64], [-2.74, 5.77, 20.64], [-4.1, 3.85, 20.66], [-1.37, 5.76, 22.56], [-5.47, 7.72, 22.58], [0.0, 11.6, 22.58], [-1.37, 1.92, 22.6], [-4.1, 3.83, 24.5], [-2.74, 5.79, 24.52], [2.74, 9.67, 24.52], [-4.1, 7.75, 24.54], [-1.35, 1.88, 26.4], [-0.02, 11.62, 26.43], [-5.45, 7.73, 26.47], [-1.34, 5.78, 26.43], [-4.07, 7.67, 28.38], [2.66, 9.68, 28.24], [-2.69, 5.76, 28.32], [-4.12, 3.9, 28.37], [-1.38, 5.68, 30.27], [-0.36, 7.83, 30.06], [-5.26, 4.01, 30.39], [-1.73, 1.87, 30.34], [-4.94, 3.8, 7.81], [-1.85, 5.8, 7.8], [-1.89, 1.84, 7.83], [-4.99, 7.72, 7.84], [-2.64, 3.35, 52.55], [-7.55, 5.99, 52.68], [-2.33, 7.19, 52.58], [-0.64, 3.42, 52.6], [-0.27, 1.39, 52.35], [-5.74, 5.34, 52.34], [-1.07, 9.52, 52.27], [3.08, 9.2, 52.3], [-4.6, 3.74, 52.52], [-8.56, 7.61, 52.14], [-4.85, 6.49, 51.02], [-0.27, 4.69, 51.08], [-2.4, 4.46, 50.91], [0.89, 8.61, 50.74], [-2.82, 6.53, 50.72], [-0.06, 10.4, 50.81], [-1.03, 12.23, 50.67], [-5.36, 8.4, 50.41], [-0.51, 0.82, 50.41], [-0.78, 6.6, 50.39], [-5.36, 5.44, 49.16], [-1.01, 9.49, 49.08], [-0.47, 3.89, 49.08], [-4.57, 3.51, 49.05], [-2.59, 3.95, 48.89], [-8.1, 7.79, 48.91], [-2.34, 1.93, 48.78], [-3.38, 5.91, 48.76], [-6.12, 7.27, 48.75], [-0.24, 1.85, 48.63], [-8.88, 6.56, 47.46], [-0.21, 10.59, 47.4], [-6.19, 4.89, 47.37], [-3.51, 8.18, 47.2], [-5.53, 8.49, 47.13], [-0.06, 4.62, 47.13], [0.65, 8.8, 47.06], [-2.65, 6.39, 46.87], [-2.14, 4.34, 46.89], [0.55, 2.67, 46.8], [-8.09, 7.4, 45.61], [-2.22, 1.95, 45.49], [0.49, 11.07, 45.47], [-6.0, 7.3, 45.45], [-5.75, 5.28, 45.33], [-0.24, 1.46, 45.33], [-3.76, 5.71, 45.22], [-2.38, 13.11, 45.2], [-1.85, 7.51, 45.18], [-2.97, 3.77, 45.06], [-2.1, 10.36, 43.87], [2.47, 8.59, 43.81], [-7.83, 8.38, 43.78], [-1.84, 4.75, 43.6], [-0.06, 10.43, 43.54], [-2.8, 6.55, 43.54], [-3.76, 8.36, 43.47], [-2.6, 12.28, 43.27], [-5.97, 4.73, 43.3], [-3.49, 2.74, 43.21], [0.11, 1.58, 42.01], [-3.74, 5.6, 41.89], [-5.95, 7.76, 41.88], [-1.84, 7.39, 41.86], [-8.06, 7.83, 41.74], [-2.62, 3.89, 41.74], [-7.8, 5.8, 41.62], [-0.62, 9.79, 41.6], [-0.65, 3.4, 41.58], [-5.71, 5.71, 41.46], [-3.41, 2.68, 40.27], [-2.95, 6.71, 40.21], [-0.72, 1.01, 40.18], [-0.78, 12.06, 40.01], [-0.06, 4.62, 39.94], [-5.53, 8.49, 39.94], [-2.09, 4.92, 39.87], [0.09, 10.27, 39.67], [-7.61, 8.22, 39.7], [-4.92, 6.54, 39.61], [-2.62, 3.52, 38.41], [-7.69, 5.83, 38.3], [-2.24, 7.19, 38.28], [-0.53, 3.43, 38.26], [-0.28, 1.4, 38.14], [-5.71, 5.33, 38.14], [-1.02, 9.59, 38.02], [3.09, 9.23, 38.01], [-4.59, 3.63, 37.99], [-8.44, 7.65, 37.87], [-4.88, 6.54, 36.7], [-0.26, 4.75, 36.63], [-2.35, 4.57, 36.66], [0.9, 8.63, 36.41], [-2.79, 6.59, 36.34], [-0.07, 10.42, 36.35], [-1.05, 12.22, 36.32], [-5.34, 8.43, 36.09], [-0.43, 0.81, 36.13], [-0.75, 6.66, 36.02], [-5.39, 5.45, 34.88], [-0.99, 9.55, 34.63], [-0.44, 3.83, 34.74], [-4.54, 3.53, 34.78], [-2.59, 3.95, 34.63], [-8.18, 7.69, 34.59], [-2.31, 1.91, 34.51], [-3.43, 5.92, 34.5], [-6.2, 7.32, 34.36], [-0.25, 1.82, 34.42], [-8.92, 6.57, 33.11], [-0.06, 10.68, 33.05], [-6.33, 4.8, 33.28], [-3.5, 8.18, 32.97], [-5.45, 8.42, 32.87], [-2.67, 12.48, 32.58], [0.87, 8.94, 32.76], [-2.73, 6.34, 32.57], [-2.18, 4.33, 32.77], [0.7, 3.23, 31.71], [-5.38, 11.1, 52.55], [0.66, 5.99, 52.68], [-5.07, 14.95, 52.58], [-3.38, 11.17, 52.6], [-3.01, 9.14, 52.35], [2.46, 5.34, 52.34], [-9.28, 9.52, 52.27], [-5.12, 9.2, 52.3], [-7.34, 11.5, 52.52], [-0.35, 7.61, 52.14], [3.35, 6.49, 51.02], [-3.01, 12.44, 51.08], [-5.14, 12.22, 50.91], [-7.32, 8.61, 50.74], [-5.55, 14.29, 50.72], [-8.26, 10.4, 50.81], [1.7, 4.48, 50.67], [2.85, 8.4, 50.41], [-3.25, 8.57, 50.41], [-8.99, 6.6, 50.39], [2.85, 5.44, 49.16], [-9.21, 9.49, 49.08], [-3.21, 11.64, 49.08], [-7.31, 11.27, 49.05], [-5.32, 11.7, 48.89], [0.1, 7.79, 48.91], [-5.08, 9.69, 48.78], [-6.12, 13.66, 48.76], [2.08, 7.27, 48.75], [-2.97, 9.61, 48.63], [-0.68, 6.56, 47.46], [-8.42, 10.59, 47.4], [2.02, 4.89, 47.37], [4.7, 8.18, 47.2], [2.67, 8.49, 47.13], [-2.8, 12.37, 47.13], [-7.56, 8.8, 47.06], [-5.38, 14.15, 46.87], [-4.88, 12.1, 46.89], [-2.18, 10.42, 46.8], [0.12, 7.4, 45.61], [-4.95, 9.7, 45.49], [-7.71, 11.07, 45.47], [2.21, 7.3, 45.45], [2.46, 5.28, 45.33], [-2.97, 9.21, 45.33], [-6.49, 13.47, 45.22], [0.35, 5.35, 45.2], [-10.06, 7.51, 45.18], [-5.71, 11.53, 45.06], [0.63, 2.61, 43.87], [-5.73, 8.59, 43.81], [0.37, 8.38, 43.78], [-4.57, 12.5, 43.6], [-8.27, 10.43, 43.54], [-5.53, 14.31, 43.54], [4.44, 8.36, 43.47], [0.13, 4.52, 43.27], [2.23, 4.73, 43.3], [-6.23, 10.5, 43.21], [-2.62, 9.33, 42.01], [-6.48, 13.35, 41.89], [2.26, 7.76, 41.88], [-10.04, 7.39, 41.86], [0.15, 7.83, 41.74], [-5.36, 11.65, 41.74], [0.4, 5.8, 41.62], [-8.82, 9.79, 41.6], [-3.38, 11.16, 41.58], [2.49, 5.71, 41.46], [-6.15, 10.44, 40.27], [-5.68, 14.46, 40.21], [-3.45, 8.76, 40.18], [1.96, 4.31, 40.01], [-2.8, 12.37, 39.94], [2.67, 8.49, 39.94], [-4.82, 12.68, 39.87], [-8.12, 10.27, 39.67], [0.59, 8.22, 39.7], [3.29, 6.54, 39.61], [-5.35, 11.27, 38.41], [0.52, 5.83, 38.3], [-4.98, 14.95, 38.28], [-3.26, 11.18, 38.26], [-3.01, 9.16, 38.14], [2.5, 5.33, 38.14], [-9.23, 9.59, 38.02], [-5.12, 9.23, 38.01], [-7.32, 11.39, 37.99], [-0.24, 7.65, 37.87], [3.39, 6.48, 36.7], [-3.0, 12.41, 36.59], [-5.11, 12.2, 36.54], [-7.35, 8.62, 36.39], [-5.54, 14.26, 36.38], [-8.24, 10.45, 36.33], [1.72, 4.47, 36.32], [2.85, 8.38, 36.1], [-3.23, 8.66, 36.1], [-8.98, 6.59, 36.04], [2.85, 5.45, 34.85], [-9.15, 9.49, 34.42], [-3.25, 11.64, 34.54], [-7.29, 11.27, 34.65], [-5.3, 11.69, 34.49], [0.15, 7.83, 34.44], [-5.08, 9.69, 34.43], [-6.04, 13.64, 34.39], [2.16, 7.29, 34.41], [-2.94, 9.58, 34.24], [-0.85, 6.65, 33.21], [-8.51, 10.78, 32.95], [1.8, 4.86, 33.3], [-0.61, 0.53, 32.95], [2.77, 8.51, 32.84], [-0.19, 4.79, 32.88], [-7.14, 9.54, 32.05], [-5.35, 14.27, 32.61], [-4.84, 12.09, 32.1], [-2.0, 10.38, 32.02]], "largest_force_eV_per_A": 0.066}, "notes_on_the_results": {"warnings": ["Alone, the slab of Si₃Ge has states deep in its gap, as a face that isn't fully reconstructed does. Its bare levels, the dipole and the work may therefore be far from a real surface's, and so may the line-up where the crystals hardly bond.", "In the slab of Sc₂O₃, the elements' potentials have shifted from the bulk's by amounts that differ by 0.36 eV, and their mean places its edges."]}, "run_times": ["structure search with the learned potential PET-MAD and D3 (396 atoms): 1,784 s on 16 vCPUs (AMD EPYC).", "r²SCAN+rVV10 potentials and edges of a bulk crystal in our DFT code, 2 runs (4 to 40 atoms): 4 to 10 s each on 16 vCPUs (AMD EPYC, Intel Xeon).", "HSE06 band edges of a bulk crystal in our DFT code (4 atoms): 7 s on 16 vCPUs (AMD EPYC).", "HSE06 band edges of a bulk crystal in our DFT code (40 atoms): 41 s on 60 vCPUs (AMD EPYC).", "r²SCAN+rVV10 relaxation of a slab in our DFT code, 2 runs (396 atoms): 1,030 to 1,108 s each on 60 vCPUs (AMD EPYC, Intel Xeon).", "r²SCAN+rVV10 single point of a slab in our DFT code, 2 runs (396 atoms): 263 to 265 s each on 60 vCPUs (Intel Xeon).", "r²SCAN+rVV10 relaxation of a slab in our DFT code, 3 runs (156 to 240 atoms): 246 to 594 s each on 16 vCPUs (AMD EPYC, Intel Xeon).", "r²SCAN+rVV10 single point of a slab in our DFT code, 3 runs (156 to 240 atoms): 49 to 125 s each on 16 vCPUs (AMD EPYC)."]}